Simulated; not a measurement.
{"material": "Fm-3m MnS(100) on F-43m InAs(110)", "family": "junctions of semiconductors and insulators", "design": {"substrate": "InAs", "film": "MnS", "fit": 1}, "method": "One abrupt interface between two stoichiometric slabs in vacuum, at 0 K, with the film strained to the substrate. Indices are on the axes of each space group's standard setting. Each crystal was relaxed beforehand in r²SCAN+rVV10 in VASP. The learned potential PET-MAD ranked its faces and endings, and with D3 chose the arrangement, and but for magnetic metals and some other magnets set the film's thinning and inner displacements and each slab's far face, which DFT holds as they are. r²SCAN+rVV10 in our DFT code (PAW, 480 eV, dipole correction) relaxed up to 6 Å on each side of the interface, and the same atoms of each slab alone, for up to three pairs of endings. The values are those of the pair with the highest work of separation less the cost of its two cuts, which is the potential's less what the bare slabs gain in DFT. Band edges are those of the unstrained bulk crystals in HSE06, plus any spin–orbit shift from r²SCAN in VASP, lined up by the atoms' potentials in each slab's middle, and followed to the interface along any field there.", "check_against_measurements": {"summary": "The valence offsets were compared with published measurements on 103 pairs, whatever face was measured, and the conduction offsets on 40, many of them derived from measured gaps. They were 0.91 and 0.93 eV off (root mean square). Half of the valence offsets were within 0.38 eV, but 19 missed by over 1 eV, and the worst by 3.9 eV. Sorted afterwards, those with a face that is said to be made neutral by a partly filled plane, or with a warning of a field, did no better than predicting no change, and those with a gap of over 6 eV were about 1.2 eV off. The work and the dipole are unchecked. About a fifth of the library was added after this comparison: most of its magnets, ordered alloys and semimetals, every crystal of over 24 atoms, and those with Pr, Nd or a noble gas.", "properties": {"valence offset": {"bar": "missed, with a mean error in a change of 0.92 eV, against a bar of 0.35 and 1.76 for predicting no change", "least_change_taken_as_resolved": "0.95 eV"}, "conduction offset": {"bar": "missed, with a mean error in a change of 0.70 eV, against a bar of 0.35 and 1.42 for predicting no change", "least_change_taken_as_resolved": "0.95 eV"}}}, "known_limit": "Our DFT code often warns that a k-mesh, which is shifted off Γ, lacks the crystal's symmetry. For 107 bulk crystals with that warning, the HSE06 gaps were within 0.1 eV of VASP's. Its effect on the slabs is untested.", "warnings": ["HSE06 can miss a magnet's gap by over 1 eV. It makes those of iron(III)'s and chromium(III)'s oxides too wide, and those of manganese(II)'s compounds too narrow.", "Nothing tests how far the two crystals would react in time, or whether this interface could be grown. Other faces, endings or oxygen contents can give very different values."], "caution": "Some of these results are doubtful; see the notes after them.", "substrate": {"formula": "InAs", "space_group": "F-43m", "lattice_lengths_A": [6.088, 6.088, 6.088], "face": "(110)", "cells_in_the_ending": 1, "outer_planes_before_relaxing": "InAs, InAs at 2.2 Å", "on_the_relaxed_bare_face": "each element's outermost atom lies at a depth of 0.0 Å for As and 0.7 Å for In", "hse06_gap_eV": 0.29, "r2scan_rvv10_gap_without_spin_orbit_coupling_eV": 0.12, "spin_orbit_coupling_included": true, "bare_ionisation_energy_eV": 5.13, "bare_electron_affinity_eV": 4.84}, "film": {"formula": "MnS", "space_group": "Fm-3m", "lattice_lengths_A": [5.145, 5.145, 5.145], "face": "(100)", "cells_in_the_ending": 1, "outer_planes_before_relaxing": "Mn₂S₂, Mn₂S₂ at 2.6 Å", "on_the_relaxed_bare_face": "each element's outermost atom lies at a depth of 0.0 Å for S and 0.2 Å for Mn", "space_group_note": "The group is that without the spins. The cell was relaxed in a magnetic order of lower symmetry.", "note": "The lattice lengths are the unstrained crystal's, and the bare levels the strained film's.", "hse06_gap_eV": 2.82, "r2scan_rvv10_gap_without_spin_orbit_coupling_eV": 1.64, "spin_orbit_coupling_included": false, "bare_ionisation_energy_eV": 5.32, "bare_electron_affinity_eV": 2.5}, "fit": "3 cells of MnS(100) on 3 of InAs(110), with [01-1] along [1-1-2], in 78.6 Å² and 150 atoms; the film is strained by +2.7% and −3.6% in the plane and +0.4% along its normal", "values": {"valence_offset_eV": 0.01, "conduction_offset_eV": 2.53, "work_of_separation_J_per_m2": 0.38, "shortest_distance_across_A": 2.84, "interface_dipole_eV": 0.2, "alignment": "between types I and II, as the two valence edges are nearly level"}, "standard_errors": {"valence_offset_eV": 0.2, "conduction_offset_eV": 0.2, "interface_dipole_eV": 0.2}, "definitions": {"valence_offset_eV": "The film's valence edge less the substrate's.", "conduction_offset_eV": "The film's conduction edge less the substrate's.", "work_of_separation_J_per_m2": "The energy to part the interface into two relaxed slabs, with the film still strained.", "shortest_distance_across_A": "The shortest distance between an atom of the substrate and one of the film.", "interface_dipole_eV": "How far joining raises the film's levels against the substrate's, from where a common vacuum level puts them.", "standard_errors": "Rough allowances for tied endings, a field in a slab, charge in r²SCAN's bands or a semimetal's gap on the k-mesh. They aren't statistical, and leave out the method's own error."}, "search": ["the learned potential PET-MAD, with D3's dispersion, relaxed 32 placings, and has a work of separation of 0.30 J/m² for this one", "InAs ends, before relaxing and in one cell of its face, in InAs, InAs at 2.2 Å", "MnS ends, before relaxing and in one cell of its face, in Mn₂S₂, Mn₂S₂ at 2.6 Å", "the potential has no spin, and was given Mg in place of Mn"], "other_endings": [], "bonding": "shortest distance across 2.84 Å (Mn–As, the film's atom first); contacts within 1.17 times their covalent radii and 0.7 Å of both atoms' shortest: Mn–As 1.3 per nm² at 2.84 Å", "magnetism": ["bulk MnS is antiferromagnetic, with 4.3 µB on Mn, which came lowest from 3 collinear starts in VASP's r²SCAN before it was relaxed, by 76 meV for each magnetic atom; longer and non-collinear orders weren't tried, and the real crystal's may differ", "in our DFT code's spheres, which differ from VASP's, its magnetic atoms nearest the interface have 4.2 to 4.3 µB on Mn, against 4.2 µB on Mn at the bare face; inside the slab they have 4.2 to 4.3 µB on Mn", "MnS's cells are counted as magnetic ones, and its slab's moments needn't cancel", "with spins started as in the bulk, the joined cell has 0.0 µB, and its parts 0.0"], "moments_of_the_structures_atoms_bohr_magnetons": [-0.0, -0.0, -0.0, 0.0, -0.0, -0.0, -0.0, 0.0, -0.0, -0.0, -0.0, -0.0, 0.0, -0.0, -0.0, -0.0, -0.0, -0.0, -0.01, -0.0, -0.0, 0.0, -0.0, -0.0, -0.0, 0.0, -0.0, -0.0, -0.0, 0.0, -0.0, -0.0, -0.0, 0.0, -0.0, -0.0, -0.0, 0.0, -0.0, -0.0, -0.0, 0.0, -0.0, 0.0, -0.0, 0.0, 0.0, -0.0, -0.0, 0.0, 0.0, -0.0, 0.0, 0.0, 0.0, 0.0, 0.0, 0.0, 0.0, -0.0, 0.0, 0.0, 0.01, -0.0, 0.0, -0.0, 4.28, 0.02, -4.28, -0.02, 4.29, -0.01, -4.29, 0.01, 4.27, 0.0, -4.27, -0.0, 4.27, -0.0, -4.27, 0.0, 4.27, -0.0, -4.25, 0.0, 4.28, 0.01, -4.25, -0.01, 4.19, -0.02, -4.29, 0.02, 4.28, 0.02, -4.28, -0.02, 4.29, -0.01, -4.29, 0.01, 4.27, 0.0, -4.27, -0.0, 4.27, -0.0, -4.27, 0.0, 4.25, -0.0, -4.27, 0.0, 4.25, 0.0, -4.27, -0.01, 4.27, -0.02, -4.18, 0.01, 4.28, 0.02, -4.28, -0.02, 4.29, -0.01, -4.29, 0.01, 4.27, 0.0, -4.27, -0.0, 4.27, -0.0, -4.27, 0.0, 4.27, -0.0, -4.26, 0.0, 4.26, 0.01, -4.26, -0.0, 4.21, -0.01, -4.27, 0.02], "structure": {"cell_A": [[4.305, 6.088, 0.0], [-8.609, 6.088, 0.0], [0.0, 0.0, 53.76]], "symbols": "In As In As In As In As In As In As In As In As In As In As In As In As In As In As In As In As In As In As In As In As In As In As In As In As In As In As In As In As In As In As In As In As In As Mn S Mn S Mn S Mn S Mn S Mn S Mn S Mn S Mn S Mn S Mn S Mn S Mn S Mn S Mn S Mn S Mn S Mn S Mn S Mn S Mn S Mn S Mn S Mn S Mn S Mn S Mn S Mn S Mn S Mn S Mn S Mn S Mn S Mn S Mn S Mn S Mn S Mn S Mn S Mn S Mn S Mn S", "substrate_atoms": 66, "positions_from_the_learned_potential_A": [[-4.3, 6.52, 7.33], [-2.15, 7.81, 6.6], [-2.14, 9.12, 8.91], [-4.3, 10.64, 9.03], [-4.3, 6.11, 11.19], [-2.15, 7.64, 11.13], [-2.15, 9.13, 13.3], [-4.3, 10.65, 13.3], [-4.3, 6.09, 15.46], [-2.15, 7.61, 15.46], [-2.15, 9.13, 17.61], [-4.3, 4.57, 17.61], [-4.3, 6.09, 19.76], [-2.15, 7.61, 19.76], [-2.15, 9.13, 21.91], [-4.3, 10.65, 21.91], [-4.31, 6.08, 24.04], [-2.16, 7.62, 24.09], [-2.2, 9.09, 26.3], [-4.3, 10.66, 26.2], [-4.33, 6.45, 27.89], [-2.17, 7.7, 28.57], [0.0, 0.43, 7.33], [-6.45, 7.81, 6.6], [-6.45, 9.12, 8.91], [0.01, 4.55, 9.03], [0.0, 0.02, 11.19], [-6.45, 7.64, 11.13], [-6.46, 9.13, 13.3], [0.0, 4.57, 13.3], [-4.3, 12.18, 15.46], [-6.46, 7.61, 15.46], [2.15, 3.04, 17.61], [-4.3, 10.65, 17.61], [0.0, 0.0, 19.76], [-6.46, 7.61, 19.76], [2.15, 3.04, 21.91], [0.0, 4.57, 21.91], [0.0, 0.02, 24.03], [-6.45, 7.62, 24.06], [-6.45, 9.12, 26.24], [0.02, 4.56, 26.15], [0.03, 0.41, 27.94], [-6.41, 7.85, 28.54], [0.0, 6.52, 7.33], [-2.15, 1.72, 6.6], [-2.14, 3.03, 8.91], [-4.3, 4.55, 9.03], [0.0, 6.11, 11.19], [-2.15, 1.55, 11.13], [-2.15, 3.04, 13.3], [-4.3, 4.57, 13.3], [-0.0, 6.09, 15.46], [2.15, 7.61, 15.46], [-2.15, 3.04, 17.61], [-0.0, 4.57, 17.61], [0.0, 6.09, 19.76], [2.15, 7.61, 19.76], [-2.15, 3.04, 21.91], [-4.3, 4.57, 21.91], [0.0, 6.12, 24.02], [-2.15, 1.56, 24.1], [-2.14, 3.06, 26.3], [-4.34, 4.5, 26.19], [0.02, 6.47, 27.9], [-2.13, 1.7, 28.57], [-5.57, 8.98, 46.97], [2.68, 5.42, 47.16], [-7.72, 5.93, 46.97], [0.53, 2.38, 47.16], [2.68, 5.42, 44.54], [-7.72, 5.93, 44.45], [0.53, 2.38, 44.54], [-5.57, 8.97, 44.45], [-7.72, 5.93, 41.87], [0.53, 2.38, 41.87], [-5.57, 8.97, 41.87], [2.68, 5.42, 41.87], [0.54, 2.39, 39.29], [-5.56, 8.99, 39.29], [2.69, 5.44, 39.29], [-7.71, 5.94, 39.29], [-5.55, 9.0, 36.71], [2.7, 5.45, 36.71], [-7.7, 5.96, 36.71], [0.55, 2.4, 36.71], [2.7, 5.45, 34.03], [-7.7, 5.95, 34.15], [0.53, 2.4, 34.08], [-5.56, 8.99, 34.09], [-7.7, 5.96, 31.67], [0.52, 2.39, 31.51], [-5.58, 8.97, 31.5], [2.69, 5.42, 31.37], [0.17, 4.92, 46.97], [-0.18, 7.45, 47.16], [-1.98, 1.87, 46.97], [-2.34, 4.41, 47.16], [-0.19, 7.45, 44.54], [-1.98, 1.87, 44.45], [-2.34, 4.41, 44.54], [0.17, 4.92, 44.45], [-1.98, 1.87, 41.87], [-2.34, 4.41, 41.87], [0.17, 4.91, 41.87], [-0.19, 7.45, 41.87], [-2.33, 4.42, 39.29], [0.18, 4.93, 39.29], [-0.18, 7.46, 39.29], [-1.97, 1.88, 39.29], [0.19, 4.94, 36.71], [-0.17, 7.48, 36.71], [-1.96, 1.9, 36.71], [-2.32, 4.43, 36.71], [-0.16, 7.48, 34.08], [-1.97, 1.89, 34.09], [-2.32, 4.43, 34.03], [0.19, 4.94, 34.15], [-1.97, 1.92, 31.43], [-2.32, 4.48, 31.4], [0.18, 4.92, 31.67], [-0.16, 7.46, 31.49], [-2.7, 6.95, 46.97], [-3.05, 9.48, 47.16], [-4.85, 3.9, 46.97], [-5.21, 6.44, 47.16], [-3.05, 9.48, 44.54], [-4.85, 3.9, 44.45], [-5.21, 6.44, 44.54], [-2.7, 6.94, 44.45], [-4.85, 3.9, 41.87], [-5.21, 6.44, 41.87], [-2.7, 6.94, 41.87], [-3.06, 9.48, 41.87], [-5.2, 6.45, 39.29], [-2.69, 6.96, 39.29], [-3.05, 9.49, 39.29], [-4.84, 3.91, 39.29], [-2.68, 6.97, 36.71], [-3.04, 9.51, 36.71], [-4.83, 3.93, 36.71], [-5.19, 6.46, 36.71], [-3.05, 9.5, 34.06], [-4.83, 3.93, 34.14], [-5.17, 6.47, 34.06], [-2.68, 6.97, 34.1], [-4.84, 3.9, 31.65], [-5.18, 6.42, 31.43], [-2.66, 7.02, 31.51], [-3.05, 9.56, 31.48]], "relaxed_positions_A": [[-4.3, 6.52, 7.33], [-2.15, 7.81, 6.6], [-2.14, 9.12, 8.91], [-4.3, 10.64, 9.03], [-4.3, 6.11, 11.19], [-2.15, 7.64, 11.13], [-2.15, 9.13, 13.3], [-4.3, 10.65, 13.3], [-4.3, 6.09, 15.46], [-2.15, 7.61, 15.46], [-2.15, 9.13, 17.61], [-4.3, 4.57, 17.61], [-4.3, 6.09, 19.76], [-2.15, 7.61, 19.76], [-2.15, 9.13, 21.91], [-4.3, 10.65, 21.91], [-4.31, 6.08, 24.06], [-2.17, 7.63, 24.09], [-2.2, 9.08, 26.32], [-4.3, 10.67, 26.21], [-4.33, 6.44, 27.94], [-2.16, 7.72, 28.6], [0.0, 0.43, 7.33], [-6.45, 7.81, 6.6], [-6.45, 9.12, 8.91], [0.01, 4.55, 9.03], [0.0, 0.02, 11.19], [-6.45, 7.64, 11.13], [-6.46, 9.13, 13.3], [0.0, 4.57, 13.3], [-4.3, 12.18, 15.46], [-6.46, 7.61, 15.46], [2.15, 3.04, 17.61], [-4.3, 10.65, 17.61], [0.0, 0.0, 19.76], [-6.46, 7.61, 19.76], [2.15, 3.04, 21.91], [0.0, 4.57, 21.91], [0.0, 0.02, 24.04], [-6.45, 7.63, 24.07], [-6.45, 9.12, 26.26], [0.02, 4.56, 26.17], [0.03, 0.41, 27.98], [-6.41, 7.86, 28.57], [0.0, 6.52, 7.33], [-2.15, 1.72, 6.6], [-2.14, 3.03, 8.91], [-4.3, 4.55, 9.03], [0.0, 6.11, 11.19], [-2.15, 1.55, 11.13], [-2.15, 3.04, 13.3], [-4.3, 4.57, 13.3], [0.0, 6.09, 15.46], [2.15, 7.61, 15.46], [-2.15, 3.04, 17.61], [0.0, 4.57, 17.61], [0.0, 6.09, 19.76], [2.15, 7.61, 19.76], [-2.15, 3.04, 21.91], [-4.3, 4.57, 21.91], [0.0, 6.12, 24.04], [-2.15, 1.56, 24.11], [-2.14, 3.06, 26.32], [-4.34, 4.51, 26.2], [0.02, 6.45, 27.97], [-2.13, 1.7, 28.6], [-5.57, 8.97, 46.91], [2.68, 5.41, 47.1], [-7.72, 5.92, 46.92], [0.53, 2.37, 47.1], [2.68, 5.41, 44.48], [-7.72, 5.92, 44.4], [0.53, 2.37, 44.48], [-5.57, 8.96, 44.39], [-7.72, 5.92, 41.82], [0.53, 2.37, 41.82], [-5.57, 8.96, 41.82], [2.68, 5.41, 41.82], [0.54, 2.38, 39.23], [-5.56, 8.98, 39.23], [2.69, 5.43, 39.23], [-7.72, 5.93, 39.23], [-5.55, 8.99, 36.65], [2.7, 5.44, 36.65], [-7.71, 5.95, 36.65], [0.54, 2.4, 36.65], [2.68, 5.43, 33.99], [-7.71, 5.94, 34.12], [0.53, 2.37, 34.05], [-5.57, 8.98, 34.06], [-7.69, 6.0, 31.68], [0.52, 2.4, 31.51], [-5.57, 8.99, 31.51], [2.7, 5.41, 31.38], [0.17, 4.91, 46.91], [-0.19, 7.44, 47.1], [-1.99, 1.86, 46.92], [-2.34, 4.4, 47.1], [-0.19, 7.44, 44.48], [-1.98, 1.86, 44.4], [-2.34, 4.4, 44.48], [0.17, 4.91, 44.39], [-1.98, 1.86, 41.82], [-2.34, 4.4, 41.82], [0.17, 4.91, 41.82], [-0.19, 7.44, 41.82], [-2.33, 4.41, 39.23], [0.18, 4.92, 39.23], [-0.18, 7.46, 39.23], [-1.98, 1.88, 39.23], [0.19, 4.93, 36.65], [-0.17, 7.47, 36.65], [-1.97, 1.89, 36.65], [-2.33, 4.42, 36.65], [-0.16, 7.46, 34.05], [-1.98, 1.88, 34.05], [-2.34, 4.41, 33.99], [0.18, 4.93, 34.12], [-1.95, 1.95, 31.42], [-2.31, 4.49, 31.4], [0.2, 4.95, 31.68], [-0.15, 7.47, 31.49], [-2.7, 6.94, 46.91], [-3.06, 9.47, 47.1], [-4.85, 3.89, 46.92], [-5.21, 6.43, 47.1], [-3.06, 9.47, 44.48], [-4.85, 3.89, 44.4], [-5.21, 6.43, 44.48], [-2.7, 6.94, 44.39], [-4.85, 3.89, 41.82], [-5.21, 6.43, 41.82], [-2.7, 6.94, 41.82], [-3.06, 9.47, 41.82], [-5.2, 6.44, 39.23], [-2.69, 6.95, 39.23], [-3.05, 9.48, 39.23], [-4.85, 3.9, 39.23], [-2.68, 6.96, 36.65], [-3.04, 9.5, 36.65], [-4.84, 3.92, 36.65], [-5.19, 6.45, 36.65], [-3.07, 9.47, 34.03], [-4.84, 3.92, 34.11], [-5.18, 6.45, 34.02], [-2.68, 6.96, 34.07], [-4.81, 3.92, 31.65], [-5.17, 6.42, 31.43], [-2.64, 7.06, 31.52], [-3.04, 9.57, 31.47]], "largest_force_eV_per_A": 0.055}, "notes_on_the_results": {"warnings": ["r²SCAN all but closes InAs's gap, so its edges are less sure.", "In r²SCAN's narrower gaps the two crystals' bands overlap, so charge that passes between them may make the offsets too small."]}, "run_times": ["structure search with the learned potential PET-MAD and D3 (150 atoms): 292 s on 16 vCPUs (AMD EPYC).", "r²SCAN+rVV10 potentials and edges of a bulk crystal in our DFT code, 2 runs (2 to 4 atoms): 4 to 8 s each on 16 vCPUs (AMD EPYC).", "HSE06 band edges of a bulk crystal in our DFT code, 2 runs (2 to 4 atoms): 6 to 10 s each on 16 vCPUs (AMD EPYC, Intel Xeon).", "r²SCAN+rVV10 relaxation of a slab in our DFT code, 3 runs (66 to 150 atoms): 104 to 1,029 s each on 16 vCPUs (Intel Xeon).", "r²SCAN+rVV10 single point of a slab in our DFT code (150 atoms): 246 s on 60 vCPUs (AMD EPYC).", "r²SCAN+rVV10 single point of a slab in our DFT code, 2 runs (66 to 84 atoms): 103 to 113 s each on 16 vCPUs (Intel Xeon)."]}